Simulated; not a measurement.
{"material": "I-42d AgAlS₂(101) on Amm2 BaTiO₃(010)", "family": "junctions of semiconductors and insulators", "design": {"substrate": "BaTiO3 Amm2", "film": "AgAlS2", "fit": 1}, "method": "One abrupt interface between two stoichiometric slabs in vacuum, at 0 K, with the film strained to the substrate. Indices are on the axes of each space group's standard setting. Each crystal was relaxed beforehand in r²SCAN+rVV10 in VASP. The learned potential PET-MAD ranked its faces and endings, and with D3 chose the arrangement, and but for magnetic metals and some other magnets set the film's thinning and inner displacements and each slab's far face, which DFT holds as they are. r²SCAN+rVV10 in our DFT code (PAW, 480 eV, dipole correction) relaxed up to 6 Å on each side of the interface, and the same atoms of each slab alone, for up to three pairs of endings. The values are those of the pair with the highest work of separation less the cost of its two cuts, which is the potential's less what the bare slabs gain in DFT. Band edges are those of the unstrained bulk crystals in HSE06, plus any spin–orbit shift from r²SCAN in VASP, lined up by the atoms' potentials in each slab's middle, and followed to the interface along any field there.", "check_against_measurements": {"summary": "The valence offsets were compared with published measurements on 103 pairs, whatever face was measured, and the conduction offsets on 40, many of them derived from measured gaps. They were 0.91 and 0.93 eV off (root mean square). Half of the valence offsets were within 0.38 eV, but 19 missed by over 1 eV, and the worst by 3.9 eV. Sorted afterwards, those with a face that is said to be made neutral by a partly filled plane, or with a warning of a field, did no better than predicting no change, and those with a gap of over 6 eV were about 1.2 eV off. The work and the dipole are unchecked. About a fifth of the library was added after this comparison: most of its magnets, ordered alloys and semimetals, every crystal of over 24 atoms, and those with Pr, Nd or a noble gas.", "properties": {"valence offset": {"bar": "missed, with a mean error in a change of 0.92 eV, against a bar of 0.35 and 1.76 for predicting no change", "least_change_taken_as_resolved": "0.95 eV"}, "conduction offset": {"bar": "missed, with a mean error in a change of 0.70 eV, against a bar of 0.35 and 1.42 for predicting no change", "least_change_taken_as_resolved": "0.95 eV"}}}, "known_limit": "Our DFT code often warns that a k-mesh, which is shifted off Γ, lacks the crystal's symmetry. For 107 bulk crystals with that warning, the HSE06 gaps were within 0.1 eV of VASP's. Its effect on the slabs is untested.", "warnings": ["Nothing tests how far the two crystals would react in time, or whether this interface could be grown. Other faces, endings or oxygen contents can give very different values."], "caution": "Some of these results are doubtful; see the notes after them.", "substrate": {"formula": "BaTiO3", "space_group": "Amm2", "lattice_lengths_A": [3.972, 5.668, 5.683], "face": "(010)", "cells_in_the_ending": 1, "outer_planes_before_relaxing": "O, BaTiO at 1.4 Å, O₂ at 2.8 Å (the cut goes through a plane of O₂, and leaves it partly filled, with O)", "on_the_relaxed_bare_face": "each element's outermost atom lies at a depth of 0.0 Å for O, 1.1 Å for Ba and 1.2 Å for Ti", "hse06_gap_eV": 3.52, "r2scan_rvv10_gap_without_spin_orbit_coupling_eV": 2.44, "spin_orbit_coupling_included": true, "bare_ionisation_energy_eV": 6.99, "bare_electron_affinity_eV": 3.47}, "film": {"formula": "AgAlS2", "space_group": "I-42d", "lattice_lengths_A": [5.707, 5.707, 10.278], "face": "(101)", "cells_in_the_ending": 1, "outer_planes_before_relaxing": "S, Al at 0.4 Å, S at 1.0 Å, Al at 1.7 Å", "on_the_relaxed_bare_face": "each element's outermost atom lies at a depth of 0.0 Å for S, 1.0 Å for Al and 2.8 Å for Ag", "note": "The lattice lengths are the unstrained crystal's, and the bare levels the strained film's.", "hse06_gap_eV": 3.19, "r2scan_rvv10_gap_without_spin_orbit_coupling_eV": 2.51, "spin_orbit_coupling_included": true, "bare_ionisation_energy_eV": 7.0, "bare_electron_affinity_eV": 3.81}, "fit": "2 cells of AgAlS₂(101) on 3 of BaTiO₃(010), with [010] along [001], in 67.7 Å² and 169 atoms; the film is strained by +1.4% and −0.4% in the plane and −0.3% along its normal", "values": {"valence_offset_eV": 2.55, "conduction_offset_eV": 2.23, "work_of_separation_J_per_m2": 1.16, "shortest_distance_across_A": 1.78, "interface_dipole_eV": 2.56, "alignment": "staggered (type II), with the lower conduction edge in BaTiO₃ and the higher valence edge in AgAlS₂"}, "standard_errors": {}, "definitions": {"valence_offset_eV": "The film's valence edge less the substrate's.", "conduction_offset_eV": "The film's conduction edge less the substrate's.", "work_of_separation_J_per_m2": "The energy to part the interface into two relaxed slabs, with the film still strained.", "shortest_distance_across_A": "The shortest distance between an atom of the substrate and one of the film.", "interface_dipole_eV": "How far joining raises the film's levels against the substrate's, from where a common vacuum level puts them."}, "search": ["the learned potential PET-MAD, with D3's dispersion, relaxed 32 placings of 2 pairs of endings, and has a work of separation of 1.27 J/m² for this one", "BaTiO₃ ends, before relaxing and in one cell of its face, in O, BaTiO at 1.4 Å, O₂ at 2.8 Å (the cut goes through a plane of O₂, and leaves it partly filled, with O)", "AgAlS₂ ends, before relaxing and in one cell of its face, in S, Al at 0.4 Å, S at 1.0 Å, Al at 1.7 Å"], "other_endings": ["in the same DFT with AgAlS₂ ending in Ag, S at 0.6 Å, Ag at 1.2 Å, S at 2.1 Å, which ranks 0.62 J/m² behind: valence offset +1.19 eV, conduction offset +0.87 eV, dipole +0.85 eV and work of separation 0.53 J/m², with a bare ionisation energy of 6.65 eV for AgAlS₂ and Ag–O nearest across (its joined cell's furthest atom, of Ag, moved 1.33 Å; less sure, for a rearranged joined cell)"], "bonding": "shortest distance across 1.78 Å (Al–O, the film's atom first); contacts within 1.17 times their covalent radii and 0.7 Å of both atoms' shortest: Al–O 7.4 per nm² at 1.78–1.99 Å, S–Ti 4.4 per nm² at 2.77–2.79 Å, S–Ba 11.8 per nm² at 3.13–3.63 Å", "structure": {"cell_A": [[0.0, 5.683, 0.0], [-11.915, 0.0, 0.0], [0.0, 0.0, 51.84]], "symbols": "O Ba Ti O O O Ba Ti O O O Ba Ti O O O Ba Ti O O O Ba Ti O O O Ba Ti O O O Ba Ti O O O Ba Ti O O O Ba Ti O O O Ba Ti O O O Ba Ti O O O Ba Ti O O O Ba Ti O O O Ba Ti O O O Ba Ti O O O Ba Ti O O O Ba Ti O O O Ba Ti O O O Ba Ti O O O Ba Ti O O O Ba Ti O O Ag S Ag S Al S Al S Ag S Ag S Al S Al S Ag S Ag S Al S Al S Ag S Ag S Al S Al S Ag S Ag S Al S Al S Ag S Ag S Al S Al S Ag S Ag S Al S Al S Ag S Ag S Al S Al S", "substrate_atoms": 105, "positions_from_the_learned_potential_A": [[-5.96, 1.42, 6.53], [-7.94, 0.01, 7.59], [-5.95, 2.63, 7.77], [-7.95, 3.01, 7.69], [-5.96, 1.51, 9.19], [-5.96, 4.43, 9.07], [-7.94, 2.85, 10.57], [-5.95, 5.6, 10.52], [-7.95, 0.06, 10.52], [-5.96, 4.35, 11.94], [-5.96, 1.51, 11.98], [-7.94, 0.01, 13.38], [-5.96, 2.78, 13.38], [-7.94, 2.92, 13.38], [-5.96, 1.51, 14.77], [-5.96, 4.35, 14.82], [-7.94, 2.85, 16.21], [-5.96, 5.62, 16.21], [-7.94, 0.08, 16.21], [-5.96, 4.35, 17.61], [-5.96, 1.51, 17.65], [-7.94, 0.01, 19.05], [-5.96, 2.78, 19.05], [-7.94, 2.92, 19.05], [-5.96, 1.51, 20.43], [-5.97, 4.37, 20.57], [-7.94, 2.88, 21.86], [-5.9, 5.66, 21.93], [-7.99, 0.11, 21.94], [-5.98, 4.46, 23.42], [-5.98, 1.63, 23.2], [-8.02, 0.03, 24.86], [-5.95, 2.76, 24.62], [-7.99, 2.95, 24.73], [-5.99, 1.36, 25.77], [-1.99, 1.42, 6.53], [-3.97, 0.01, 7.59], [-1.98, 2.63, 7.77], [-3.98, 3.01, 7.69], [-1.99, 1.51, 9.19], [-1.99, 4.43, 9.07], [-3.97, 2.85, 10.57], [-1.98, 5.6, 10.52], [-3.97, 0.06, 10.52], [-1.99, 4.35, 11.94], [-1.99, 1.51, 11.98], [-3.97, 0.01, 13.38], [-1.99, 2.78, 13.38], [-3.97, 2.92, 13.38], [-1.99, 1.51, 14.77], [-1.99, 4.35, 14.82], [-3.97, 2.85, 16.21], [-1.99, 5.62, 16.21], [-3.97, 0.08, 16.21], [-1.99, 4.35, 17.61], [-1.99, 1.51, 17.65], [-3.97, 0.01, 19.05], [-1.99, 2.78, 19.05], [-3.97, 2.92, 19.05], [-1.99, 1.51, 20.45], [-1.99, 4.36, 20.52], [-3.97, 2.88, 21.83], [-1.94, 5.65, 21.87], [-4.0, 0.09, 21.92], [-2.0, 4.4, 23.31], [-1.97, 1.55, 23.25], [-3.87, 0.04, 24.87], [-2.06, 2.79, 24.6], [-3.96, 2.9, 24.66], [-1.56, 1.67, 25.93], [-9.93, 1.42, 6.53], [-11.91, 0.01, 7.59], [-9.92, 2.63, 7.77], [-0.0, 3.01, 7.69], [-9.93, 1.51, 9.19], [-9.93, 4.43, 9.07], [-11.91, 2.85, 10.57], [-9.92, 5.6, 10.52], [-0.0, 0.06, 10.52], [-9.93, 4.35, 11.94], [-9.93, 1.51, 11.98], [0.0, 0.01, 13.38], [-9.93, 2.78, 13.38], [0.0, 2.92, 13.38], [-9.93, 1.51, 14.77], [-9.93, 4.35, 14.82], [0.0, 2.85, 16.21], [-9.93, 5.62, 16.21], [0.0, 0.08, 16.21], [-9.93, 4.35, 17.61], [-9.93, 1.51, 17.65], [0.0, 0.01, 19.05], [-9.93, 2.78, 19.05], [0.0, 2.92, 19.05], [-9.93, 1.53, 20.48], [-9.93, 4.37, 20.53], [-11.89, 2.88, 21.88], [-9.87, 5.64, 21.88], [-0.02, 0.09, 21.9], [-9.91, 4.38, 23.34], [-9.96, 1.54, 23.42], [-11.91, 0.05, 24.69], [-9.87, 2.85, 24.7], [-11.9, 3.18, 24.78], [-10.39, 1.73, 26.22], [-7.59, 4.35, 44.83], [-6.16, 0.47, 45.31], [-4.84, 4.47, 44.05], [-8.49, 2.61, 43.52], [-6.66, 1.24, 43.29], [-4.86, 2.46, 42.58], [-3.01, 1.32, 41.93], [-7.26, 5.58, 41.54], [-5.32, 4.15, 40.72], [-3.49, 0.14, 40.08], [-7.6, 1.33, 39.45], [-5.65, 2.74, 38.62], [-3.94, 1.33, 38.21], [-8.06, 5.33, 37.59], [-6.22, 4.17, 36.97], [-4.5, 5.58, 36.57], [-8.49, 1.34, 35.73], [-6.64, 2.98, 35.1], [-4.8, 1.33, 34.48], [-8.8, 5.58, 33.64], [-7.08, 4.17, 33.24], [-5.25, 5.33, 32.61], [-3.41, 4.17, 32.0], [-7.66, 2.74, 31.59], [-5.49, 1.55, 30.99], [-3.77, 3.12, 30.16], [-8.52, 3.76, 29.25], [-5.78, 4.18, 27.04], [-3.8, 3.38, 27.94], [-7.85, 1.54, 28.22], [-5.97, 0.77, 27.43], [-3.88, 1.15, 27.89], [-1.63, 1.51, 44.83], [-0.21, 3.32, 45.31], [-10.79, 1.63, 44.05], [-2.53, 5.45, 43.52], [-0.7, 4.09, 43.29], [-10.82, 5.3, 42.58], [-8.97, 4.16, 41.93], [-1.3, 2.74, 41.54], [-11.27, 1.31, 40.72], [-9.45, 2.98, 40.08], [-1.65, 4.17, 39.45], [-11.6, 5.58, 38.62], [-9.89, 4.17, 38.21], [-2.1, 2.49, 37.59], [-0.26, 1.33, 36.97], [-10.46, 2.74, 36.57], [-2.54, 4.18, 35.73], [-0.68, 0.14, 35.1], [-10.75, 4.17, 34.48], [-2.84, 2.74, 33.64], [-1.13, 1.33, 33.24], [-11.21, 2.49, 32.61], [-9.37, 1.33, 32.0], [-1.69, 5.55, 31.61], [-11.69, 3.98, 30.51], [-9.83, 5.65, 30.23], [-1.66, 0.28, 29.08], [-11.84, 2.07, 28.76], [-10.04, 0.89, 27.92], [-1.96, 4.32, 26.99], [-0.14, 2.72, 26.63], [-10.08, 4.49, 26.95]], "relaxed_positions_A": [[-5.96, 1.42, 6.53], [-7.94, 0.01, 7.59], [-5.95, 2.63, 7.77], [-7.95, 3.01, 7.69], [-5.96, 1.51, 9.19], [-5.96, 4.43, 9.07], [-7.94, 2.85, 10.57], [-5.95, 5.6, 10.52], [-7.95, 0.06, 10.52], [-5.96, 4.35, 11.94], [-5.96, 1.51, 11.98], [-7.94, 0.01, 13.38], [-5.96, 2.78, 13.38], [-7.94, 2.92, 13.38], [-5.96, 1.51, 14.77], [-5.96, 4.35, 14.82], [-7.94, 2.85, 16.21], [-5.96, 5.62, 16.21], [-7.94, 0.08, 16.21], [-5.96, 4.35, 17.61], [-5.96, 1.51, 17.65], [-7.94, 0.01, 19.05], [-5.96, 2.78, 19.05], [-7.94, 2.92, 19.05], [-5.97, 1.52, 20.42], [-5.98, 4.36, 20.54], [-7.94, 2.87, 21.86], [-5.9, 5.65, 21.93], [-7.99, 0.1, 21.91], [-5.98, 4.46, 23.4], [-5.98, 1.61, 23.18], [-8.02, 0.02, 24.87], [-5.95, 2.75, 24.63], [-7.99, 2.94, 24.71], [-5.99, 1.34, 25.76], [-1.99, 1.42, 6.53], [-3.97, 0.01, 7.59], [-1.98, 2.63, 7.77], [-3.98, 3.01, 7.69], [-1.99, 1.51, 9.19], [-1.99, 4.43, 9.07], [-3.97, 2.85, 10.57], [-1.98, 5.6, 10.52], [-3.97, 0.06, 10.52], [-1.99, 4.35, 11.94], [-1.99, 1.51, 11.98], [-3.97, 0.01, 13.38], [-1.99, 2.78, 13.38], [-3.97, 2.92, 13.38], [-1.99, 1.51, 14.77], [-1.99, 4.35, 14.82], [-3.97, 2.85, 16.21], [-1.99, 5.62, 16.21], [-3.97, 0.08, 16.21], [-1.99, 4.35, 17.61], [-1.99, 1.51, 17.65], [-3.97, 0.01, 19.05], [-1.99, 2.78, 19.05], [-3.97, 2.92, 19.05], [-1.99, 1.52, 20.43], [-1.99, 4.36, 20.5], [-3.97, 2.87, 21.84], [-1.94, 5.64, 21.87], [-4.01, 0.09, 21.9], [-1.99, 4.39, 23.29], [-1.98, 1.53, 23.24], [-3.88, 0.03, 24.85], [-2.06, 2.78, 24.61], [-3.97, 2.89, 24.64], [-1.53, 1.67, 25.92], [-9.93, 1.42, 6.53], [-11.91, 0.01, 7.59], [-9.92, 2.63, 7.77], [-0.0, 3.01, 7.69], [-9.93, 1.51, 9.19], [-9.93, 4.43, 9.07], [-11.91, 2.85, 10.57], [-9.92, 5.6, 10.52], [-0.0, 0.06, 10.52], [-9.93, 4.35, 11.94], [-9.93, 1.51, 11.98], [0.0, 0.01, 13.38], [-9.93, 2.78, 13.38], [0.0, 2.92, 13.38], [-9.93, 1.51, 14.77], [-9.93, 4.35, 14.82], [0.0, 2.85, 16.21], [-9.93, 5.62, 16.21], [0.0, 0.08, 16.21], [-9.93, 4.35, 17.61], [-9.93, 1.51, 17.65], [0.0, 0.01, 19.05], [-9.93, 2.78, 19.05], [0.0, 2.92, 19.05], [-9.93, 1.53, 20.46], [-9.93, 4.37, 20.51], [-11.9, 2.87, 21.88], [-9.87, 5.63, 21.89], [-0.02, 0.09, 21.88], [-9.91, 4.37, 23.31], [-9.95, 1.53, 23.39], [-11.91, 0.05, 24.69], [-9.86, 2.83, 24.71], [-11.9, 3.16, 24.75], [-10.4, 1.72, 26.19], [-7.57, 4.32, 44.84], [-6.15, 0.44, 45.31], [-4.82, 4.44, 44.05], [-8.48, 2.57, 43.53], [-6.64, 1.21, 43.3], [-4.84, 2.43, 42.58], [-3.0, 1.28, 41.93], [-7.25, 5.55, 41.54], [-5.3, 4.11, 40.72], [-3.48, 0.11, 40.08], [-7.59, 1.3, 39.45], [-5.63, 2.71, 38.62], [-3.92, 1.29, 38.21], [-8.04, 5.29, 37.59], [-6.21, 4.13, 36.97], [-4.49, 5.54, 36.57], [-8.48, 1.31, 35.73], [-6.63, 2.95, 35.1], [-4.78, 1.3, 34.48], [-8.78, 5.55, 33.65], [-7.07, 4.13, 33.24], [-5.24, 5.29, 32.62], [-3.4, 4.13, 32.0], [-7.65, 2.71, 31.58], [-5.48, 1.52, 31.07], [-3.79, 3.09, 30.15], [-8.44, 3.76, 29.3], [-5.78, 4.18, 27.01], [-3.79, 3.38, 27.94], [-7.86, 1.57, 28.15], [-5.96, 0.76, 27.44], [-3.85, 1.14, 27.82], [-1.61, 1.48, 44.84], [-0.19, 3.28, 45.31], [-10.78, 1.59, 44.05], [-2.52, 5.42, 43.53], [-0.68, 4.05, 43.3], [-10.8, 5.27, 42.58], [-8.95, 4.13, 41.93], [-1.29, 2.71, 41.54], [-11.26, 1.27, 40.72], [-9.44, 2.95, 40.08], [-1.63, 4.14, 39.45], [-11.59, 5.55, 38.62], [-9.88, 4.13, 38.21], [-2.09, 2.45, 37.59], [-0.25, 1.29, 36.97], [-10.45, 2.7, 36.57], [-2.52, 4.15, 35.73], [-0.67, 0.11, 35.1], [-10.74, 4.14, 34.48], [-2.83, 2.71, 33.65], [-1.11, 1.29, 33.24], [-11.19, 2.45, 32.62], [-9.36, 1.29, 32.0], [-1.68, 5.52, 31.59], [-11.7, 3.97, 30.57], [-9.82, 5.62, 30.19], [-1.68, 0.33, 29.11], [-11.83, 2.09, 28.73], [-10.04, 0.87, 27.96], [-1.96, 4.32, 26.93], [-0.12, 2.74, 26.61], [-10.11, 4.48, 26.91]], "largest_force_eV_per_A": 0.055}, "notes_on_the_results": {"warnings": ["BaTiO₃'s bare levels, and so the dipole, are those of its partly filled plane, and may be far from a real surface's. So may the line-up, where the crystals hardly bond.", "The joined cell has rearranged, moving an atom of S in AgAlS₂ by 2.2 Å, and another search could end elsewhere.", "The crystals have begun to react or mix, and the values include that. These atoms have lost at least half of their shortest bonds to their own crystal, and are bonded to the other: 1 S of AgAlS₂ (from Ag to Ti)."]}, "run_times": ["structure search with the learned potential PET-MAD and D3 (169 atoms): 587 s on 16 vCPUs (AMD EPYC).", "r²SCAN+rVV10 potentials and edges of a bulk crystal in our DFT code, 2 runs (5 to 8 atoms): 5 to 17 s each on 16 vCPUs (AMD EPYC, Intel Xeon).", "HSE06 band edges of a bulk crystal in our DFT code, 2 runs (5 to 8 atoms): 9 to 19 s each on 16 vCPUs (AMD EPYC, Intel Xeon).", "r²SCAN+rVV10 relaxation of a slab in our DFT code, 5 runs (64 to 169 atoms): 45 to 892 s each on 16 vCPUs (AMD EPYC, Intel Xeon).", "r²SCAN+rVV10 single point of a slab in our DFT code, 5 runs (64 to 169 atoms): 19 to 296 s each on 16 vCPUs (AMD EPYC)."]}